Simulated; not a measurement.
{"formula": "Sc2Ti3Sn4", "space_group": "P2_1/c", "property": "Bader charges", "method": {"name": "r²SCAN, with Bader's analysis of the density", "program": "our DFT code", "known_error": "In our tests on over 100 crystals, our DFT code's and VASP's mean charges of an element differed by 0.01 e in the median, and by about 0.3 e at most, in perchlorates, where our DFT code's match a calculation with all the electrons."}, "notes": ["Sites are numbered by element in the order of the structure's list, and are given only where an element's atoms differ by 0.05 e or more.", "A Bader charge is not an oxidation state: in a salt it's usually smaller, and in an alloy it also counts how the atoms share the space.", "Our own script averages the atoms' charges, and gives any maximum of the density on a bond between two like atoms of a non-metal or metalloid to those atoms.", "Electrons between the atoms, as in an electride, count as an atom's unless the density has a maximum there.", "The values leave out spin–orbit coupling.", "The remaining notes are on the crystal's structure and ground state.", "r²SCAN can give a metal moments that are too large, or that the real one lacks, and can choose the wrong order."], "values": {"mean_charges_e": {"Sc": 1.47, "Ti": 1.11, "Sn": -1.56}, "charges_of_unlike_sites_e": {"Sn1": -1.52, "Sn2": -1.61}, "mean_basin_volumes_Å3": {"Sc": 12.9, "Ti": 12.9, "Sn": 31.4}}, "structure": {"cell": {"a": 7.47, "b": 7.46, "c": 7.308, "beta": 110.88}, "sites": [["Sc", "4e", 0.3132, 0.1727, 0.4505], ["Ti", "2a", 0, 0, 0], ["Ti", "4e", 0.2478, 0.6696, 0.2574], ["Sn", "4e", 0.0134, 0.1394, 0.6434], ["Sn", "4e", 0.4157, 0.5369, 0.6588]], "relaxed_in": "r²SCAN", "starting_structure": "a guess, made by putting other elements into another crystal's structure, and relaxing or resizing it with learned potentials"}, "ground_state": {"method": "r²SCAN", "program": "our DFT code", "energy_above_hull_meV_per_atom": 0, "magnetic_order": "ferromagnetic"}, "run_times": {"this_property": ["Our DFT code, r²SCAN single point with Bader charges (18 atoms, 264 k-points, spin-polarised): 1.9 min on 16 vCPUs (AMD EPYC)."]}}